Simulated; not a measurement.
{"series": "Wet etching by H₃PO₄ with H₃O⁺, with 3 further water molecules: Si(NH₂)–NHSiH₃, with NH₂ or NHSiH₃ on the centre", "what_changes": "the number of NHSiH₃ groups on the centre", "about": "These values are gathered from the members' own records, and the series may have further members that aren't given here. A pair of members is compared in the methods that have both. The methods disagree on it if two put it in opposite orders, each by more than any stated margin, and it's otherwise too close to tell if one is within that margin. Signs are counted likewise. A percentage is null where the mean size is within the margin. Agreement between methods doesn't show that they're right.", "quantities": [{"quantity": "the free-energy barrier at 25 °C, in kJ/mol, as the largest rise from the separate reactants, their complex or an intermediate", "methods_and_checks": ["Each cluster is a free molecule, whose name gives the bond that breaks after a dash, or as atoms 1 and 2 of its SMILES, and one step's rate isn't a film's etch rate. The functionals' values are def2-TZVPD single points by PySCF 2.15.1, in SMD water unless another continuum is named, on B3LYP-D4's structures, which a learned potential proposed, and with B3LYP-D4's vibrations. Any CCSD(T) is Psi4 1.11's DLPNO, with MP2's correction to the basis limit and ωB97M-V's solvation. The separate reactants are the cluster alone, and the etchant with its waters, each at 1 mol/L but for water, which is pure. Every method's barrier is along the path whose top is the lowest found by ωB97M-V, though it may start from a minimum beside that path, and every method's highest free energy is on that same path, which needn't be the lowest by the other methods. These calculations missed their check against measurements. ωB97M-V's barriers are 13 kJ/mol (17%) off on average for molecules in water, and order 49 of 53 clearly different pairs rightly, but its differences are about as far off as the measured ones are large. Against films' etch rates it's 27 kJ/mol (30%) off for Si, Ge and their compounds, and 44 (54%) too low for metals' oxides. It orders only 24 of 35 clear pairs of films rightly, and wrongly makes nitride faster than silica in dilute HF, and Ge slower than Si in H₂O₂.", "The etchant's parts start together, and the cost of bringing them together from a dilute bath is left out."]}, {"quantity": "the path's highest free energy above the separate reactants at 25 °C, in kJ/mol", "methods_and_checks": ["Each cluster is a free molecule, whose name gives the bond that breaks after a dash, or as atoms 1 and 2 of its SMILES, and one step's rate isn't a film's etch rate. The functionals' values are def2-TZVPD single points by PySCF 2.15.1, in SMD water unless another continuum is named, on B3LYP-D4's structures, which a learned potential proposed, and with B3LYP-D4's vibrations. Any CCSD(T) is Psi4 1.11's DLPNO, with MP2's correction to the basis limit and ωB97M-V's solvation. The separate reactants are the cluster alone, and the etchant with its waters, each at 1 mol/L but for water, which is pure. Every method's barrier is along the path whose top is the lowest found by ωB97M-V, though it may start from a minimum beside that path, and every method's highest free energy is on that same path, which needn't be the lowest by the other methods. These calculations missed their check against measurements. ωB97M-V's barriers are 13 kJ/mol (17%) off on average for molecules in water, and order 49 of 53 clearly different pairs rightly, but its differences are about as far off as the measured ones are large. Against films' etch rates it's 27 kJ/mol (30%) off for Si, Ge and their compounds, and 44 (54%) too low for metals' oxides. It orders only 24 of 35 clear pairs of films rightly, and wrongly makes nitride faster than silica in dilute HF, and Ge slower than Si in H₂O₂.", "The etchant's parts start together, and the cost of bringing them together from a dilute bath is left out."], "members": [{"member": "Si(NH₂)₃–NHSiH₃", "ωB97M-V": -17.9, "PBE0-D3(BJ)": -22.7, "r²SCAN-D4": -18.6, "LC-ωPBE-D3(BJ)": -21.6, "ωB97M-V in C-PCM": -12.3}, {"member": "Si(NHSiH₃)(NH₂)₂–NHSiH₃", "ωB97M-V": -6.5, "PBE0-D3(BJ)": -9.6, "r²SCAN-D4": -6.4, "LC-ωPBE-D3(BJ)": -8.3}]}]}